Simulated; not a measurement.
{"series": "Local modes of N on a site of Si paired with another defect, in silicon", "what_changes": "the partner, with the pair's charge", "about": "These values are gathered from the members' own records, and the series may have further members that aren't given here. A pair of members is compared in the methods that have both. The methods disagree on it if two put it in opposite orders, each by more than any stated margin, and it's otherwise too close to tell if one is within that margin. Signs are counted likewise. A percentage is null where the mean size is within the margin. Agreement between methods doesn't show that they're right.", "quantities": [{"quantity": "the harmonic wavenumber of the highest local vibrational mode of the defect's light atoms and their neighbours, in cm⁻¹", "methods_and_checks": ["Plane-wave PAW DFT in VASP, by finite displacements, in cells of 64 to 224 sites. Each method relaxes the defect itself, on one fixed lattice. A mode counts as local only outside the host's phonon bands, so a defect with none may still vibrate faster than one whose mode lies in a gap between them. Another method's value is for the mode that is highest in r²SCAN, though it may not be that method's own highest. It's r²SCAN's value times their ratio, which may be from a smaller cell or fewer k-points. A small v is a vacancy. For modes of heavier atoms, r²SCAN passed a check against 45 measured lines in semiconductors, with none in an oxide. It found no mode for one. Its harmonic values of the rest were 2.0% off on average and 9% at worst, and its changes between defects in one host were 8% off, with the right sign in 269 of the 270 that were over 3%. HSE06 was about 2% off, and PBEsol and RPBE 3 to 4% too low."], "members": [{"member": "N_Si–v_Si(+1)", "note": "In r²SCAN it lies 29% above the host's phonon bands. The light atom with the largest share is N (79%), which is nearest to Si at 1.84 Å and Si at 1.84 Å.", "r²SCAN": 671.0, "HSE06": 689.0, "PBEsol": 674.0, "RPBE": 660.0}, {"member": "N_Si–v_Si(0)", "note": "In r²SCAN it lies 30% above the host's phonon bands. The light atom with the largest share is N (79%), which is nearest to Si at 1.84 Å and Si at 1.84 Å.", "r²SCAN": 673.0, "HSE06": 688.0, "PBEsol": 672.0, "RPBE": 657.0}, {"member": "N_Si–C_i(-1)", "note": "In r²SCAN it lies 63% above the host's phonon bands. The light atom with the largest share is N (77%), which is nearest to Si at 1.75 Å and Si at 1.77 Å.", "r²SCAN": 848.0, "HSE06": 851.0, "PBEsol": 824.0, "RPBE": 817.0}, {"member": "N_Si–N_Si(0)", "note": "In r²SCAN it lies 31% above the host's phonon bands. The light atom with the largest share is N (41%), which is nearest to Si at 1.83 Å and Si at 1.83 Å.", "r²SCAN": 681.0, "HSE06": 700.0, "PBEsol": 683.0, "RPBE": 666.0}, {"member": "N_Si–N_i(0)", "note": "In r²SCAN it lies 54% above the host's phonon bands. The light atom with the largest share is N (43%), which is nearest to Si at 1.77 Å and Si at 1.79 Å.", "r²SCAN": 801.0, "HSE06": 815.0, "PBEsol": 789.0, "RPBE": 780.0}, {"member": "Al_Si–N_Si(-1)", "note": "In r²SCAN it lies 44% above the host's phonon bands. The light atom with the largest share is N (78%), which is nearest to Si at 1.80 Å and Si at 1.80 Å.", "r²SCAN": 746.0, "HSE06": 763.0, "PBEsol": 703.0, "RPBE": 703.0}, {"member": "Al_Si–N_Si(0)", "note": "In r²SCAN no such mode was found."}, {"member": "N_Si–S_Si(+1)", "note": "In r²SCAN it lies 30% above the host's phonon bands. The light atom with the largest share is N (79%), which is nearest to Si at 1.83 Å and Si at 1.83 Å.", "r²SCAN": 677.0, "HSE06": 692.0, "PBEsol": 679.0, "RPBE": 657.0}, {"member": "N_Si–S_Si(0)", "note": "In r²SCAN it lies 30% above the host's phonon bands. The light atom with the largest share is N (78%), which is nearest to Si at 1.83 Å and Si at 1.83 Å.", "r²SCAN": 673.0, "HSE06": 692.0, "PBEsol": 677.0, "RPBE": 660.0}, {"member": "N_Si–Ni_i(+1)", "note": "In r²SCAN it lies 21% above the host's phonon bands. The light atom with the largest share is N (84%), which is nearest to Si at 1.88 Å and Ni at 1.93 Å. Its form may be metastable in r²SCAN.", "r²SCAN": 630.0, "HSE06": 652.0, "PBEsol": 618.0, "RPBE": 604.0}, {"member": "N_Si–Zn_Si(-1)", "note": "In r²SCAN it lies 22% above the host's phonon bands. The light atom with the largest share is N (78%), which is nearest to Si at 1.86 Å and Si at 1.86 Å.", "r²SCAN": 631.0, "HSE06": 651.0, "PBEsol": 617.0, "RPBE": 606.0}, {"member": "Ga_Si–N_Si(0)", "note": "In r²SCAN it lies 18% above the host's phonon bands. The light atom with the largest share is N (78%), which is nearest to Si at 1.88 Å and Si at 1.88 Å.", "r²SCAN": 611.0, "HSE06": 634.0, "RPBE": 567.0}, {"member": "Ge_Si–N_Si(+1)", "note": "In r²SCAN it lies 1% above the host's phonon bands. The light atom with the largest share is N (38%), which is nearest to Si at 1.96 Å and Si at 1.96 Å. It's sensitive to the cell's size.", "r²SCAN": 525.0, "PBEsol": 515.0, "RPBE": 519.0}, {"member": "Ge_Si–N_Si(-1)", "note": "In r²SCAN it lies 32% above the host's phonon bands. The light atom with the largest share is N (78%), which is nearest to Si at 1.83 Å and Si at 1.83 Å.", "r²SCAN": 683.0, "HSE06": 706.0, "PBEsol": 681.0, "RPBE": 669.0}, {"member": "Ge_Si–N_Si(0)", "note": "In r²SCAN it lies 26% above the host's phonon bands. The light atom with the largest share is N (78%), which is nearest to Si at 1.85 Å and Si at 1.85 Å.", "r²SCAN": 654.0, "HSE06": 677.0, "PBEsol": 642.0, "RPBE": 627.0}, {"member": "As_Si–N_Si(0)", "note": "In r²SCAN it lies 32% above the host's phonon bands. The light atom with the largest share is N (79%), which is nearest to Si at 1.83 Å and Si at 1.83 Å.", "r²SCAN": 684.0, "HSE06": 705.0, "PBEsol": 686.0, "RPBE": 667.0}, {"member": "N_Si–Se_Si(+1)", "note": "In r²SCAN it lies 30% above the host's phonon bands. The light atom with the largest share is N (79%), which is nearest to Si at 1.83 Å and Si at 1.83 Å.", "r²SCAN": 676.0, "HSE06": 695.0, "PBEsol": 680.0, "RPBE": 662.0}, {"member": "N_Si–Se_Si(0)", "note": "In r²SCAN it lies 29% above the host's phonon bands. The light atom with the largest share is N (78%), which is nearest to Si at 1.83 Å and Si at 1.83 Å. A small gap between its levels may soften it.", "r²SCAN": 672.0, "HSE06": 688.0, "PBEsol": 671.0, "RPBE": 660.0}, {"member": "In_Si–N_Si(0)", "note": "In r²SCAN it lies 8% above the host's phonon bands. The light atom with the largest share is N (74%), which is nearest to Si at 1.91 Å and Si at 1.91 Å.", "r²SCAN": 562.0, "HSE06": 583.0, "PBEsol": 560.0, "RPBE": 557.0}, {"member": "N_Si–Sn_Si(+1)", "note": "In r²SCAN it lies 1% above the host's phonon bands. The light atom with the largest share is N (28%), which is nearest to Si at 1.96 Å and Si at 1.96 Å. It's sensitive to the cell's size.", "r²SCAN": 525.0, "PBEsol": 519.0, "RPBE": 519.0}, {"member": "N_Si–Sn_Si(-1)", "note": "In r²SCAN it lies 30% above the host's phonon bands. The light atom with the largest share is N (78%), which is nearest to Si at 1.83 Å and Si at 1.83 Å.", "r²SCAN": 674.0, "HSE06": 698.0, "PBEsol": 670.0, "RPBE": 652.0}, {"member": "N_Si–Sn_Si(0)", "note": "In r²SCAN it lies 17% above the host's phonon bands. The light atom with the largest share is N (77%), which is nearest to Si at 1.87 Å and Si at 1.87 Å.", "r²SCAN": 610.0, "HSE06": 638.0}, {"member": "N_Si–Sb_Si(0)", "note": "In r²SCAN it lies 30% above the host's phonon bands. The light atom with the largest share is N (78%), which is nearest to Si at 1.83 Å and Si at 1.83 Å.", "r²SCAN": 676.0, "HSE06": 695.0, "PBEsol": 679.0, "RPBE": 664.0}, {"member": "N_Si–Te_Si(+1)", "note": "In r²SCAN it lies 30% above the host's phonon bands. The light atom with the largest share is N (79%), which is nearest to Si at 1.83 Å and Si at 1.83 Å.", "r²SCAN": 673.0, "HSE06": 692.0, "PBEsol": 677.0, "RPBE": 666.0}, {"member": "N_Si–Pt_Si(+1)", "note": "In r²SCAN it lies 11% above the host's phonon bands. The light atom with the largest share is N (74%), which is nearest to Si at 1.90 Å and Si at 1.90 Å.", "r²SCAN": 575.0, "HSE06": 589.0, "RPBE": 562.0}, {"member": "Au_Si–N_Si(+1)", "note": "In r²SCAN it lies 23% above the host's phonon bands. The light atom with the largest share is N (78%), which is nearest to Si at 1.86 Å and Si at 1.86 Å.", "r²SCAN": 639.0, "HSE06": 662.0, "PBEsol": 632.0, "RPBE": 628.0}, {"member": "Au_Si–N_Si(-1)", "note": "In r²SCAN it lies 27% above the host's phonon bands. The light atom with the largest share is N (78%), which is nearest to Si at 1.84 Å and Si at 1.84 Å.", "r²SCAN": 658.0, "HSE06": 678.0, "PBEsol": 650.0, "RPBE": 643.0}, {"member": "Au_Si–N_Si(0)", "note": "In r²SCAN it lies 24% above the host's phonon bands. The light atom with the largest share is N (78%), which is nearest to Si at 1.85 Å and Si at 1.85 Å. Its spin is undecided.", "r²SCAN": 645.0, "HSE06": 668.0, "PBEsol": 631.0, "RPBE": 630.0}, {"member": "Bi_Si–N_Si(0)", "note": "In r²SCAN it lies 28% above the host's phonon bands. The light atom with the largest share is N (78%), which is nearest to Si at 1.84 Å and Si at 1.84 Å.", "r²SCAN": 662.0, "HSE06": 677.0, "PBEsol": 663.0, "RPBE": 645.0}], "agreement": {"margin": 10.0, "all methods": {"on_each_member's_sign": {"agree": 28, "disagree": 0}, "on_each_pair's_order": {"agree": 287, "disagree": 0, "too_close_to_tell": 89}}, "RPBE against r²SCAN": {"on_each_member's_sign": {"agree": 27, "disagree": 0}, "on_each_pair's_order": {"agree": 268, "disagree": 0, "too_close_to_tell": 83}, "mean_difference": -17.7, "mean_absolute_difference_as_percent_of_the_mean_size": 2.7, "mean_absolute_difference_in_changes_between_members_as_percent_of_their_mean_size": 14.9}, "HSE06 against r²SCAN": {"on_each_member's_sign": {"agree": 26, "disagree": 0}, "on_each_pair's_order": {"agree": 250, "disagree": 0, "too_close_to_tell": 75}, "mean_difference": 19.0, "mean_absolute_difference_as_percent_of_the_mean_size": 2.8, "mean_absolute_difference_in_changes_between_members_as_percent_of_their_mean_size": 8.5}, "PBEsol against r²SCAN": {"on_each_member's_sign": {"agree": 25, "disagree": 0}, "on_each_pair's_order": {"agree": 223, "disagree": 0, "too_close_to_tell": 77}, "mean_difference": -5.88, "mean_absolute_difference_as_percent_of_the_mean_size": 1.2, "mean_absolute_difference_in_changes_between_members_as_percent_of_their_mean_size": 15.8}}}]}